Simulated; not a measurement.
{"formula": "Cs3In(SO4)3", "space_group": "R3c", "property": "Bader charges", "method": {"name": "r²SCAN, with Bader's analysis of the density", "program": "our DFT code", "known_error": "In our tests on over 100 crystals, our DFT code's and VASP's mean charges of an element differed by 0.01 e in the median, and by about 0.3 e at most, in perchlorates, where our DFT code's match a calculation with all the electrons."}, "notes": ["A Bader charge is not an oxidation state: in a salt it's usually smaller, and in an alloy it also counts how the atoms share the space.", "Our own script averages the atoms' charges, and gives any maximum of the density on a bond between two like atoms of a non-metal or metalloid to those atoms.", "The remaining notes are on the crystal's structure and ground state.", "The gap in r²SCAN is typically 20 to 30% too narrow, by our tests."], "caution": "The crystal's structure or ground state is in some doubt; see the notes after the results.", "values": {"mean_charges_e": {"Cs": 0.92, "In": 2.16, "S": 4.07, "O": -1.43}, "mean_basin_volumes_Å3": {"Cs": 36.6, "In": 11.4, "S": 3.5, "O": 16.8}}, "structure": {"cell": {"a": 16.143, "c": 9.21}, "sites": [["Cs", "18b", 0.028, 0.4462, 0], ["In", "6a", 0, 0, 0.229], ["S", "18b", 0.17, 0.0284, 0.971], ["O", "18b", 0.0198, 0.2456, 0.9881], ["O", "18b", 0.0298, 0.1196, 0.8666], ["O", "18b", 0.1268, 0.0286, 0.1154], ["O", "18b", 0.2068, 0.4383, 0.0864]], "relaxed_in": "r²SCAN", "starting_structure": "a guess, made by putting other elements into another crystal's structure, and relaxing or resizing it with learned potentials"}, "ground_state": {"method": "r²SCAN", "program": "our DFT code", "energy_above_hull_meV_per_atom": 0, "magnetic_order": "none"}, "notes_on_the_results": {"notes": ["The basins leave out 4% of the cell, where the density is under 0.001 electrons per bohr³.", "The remaining notes are on the crystal's structure and ground state.", "The crystal's relaxation moved far from the starting structure."]}, "run_times": {"this_property": ["Our DFT code, r²SCAN single point with Bader charges (38 atoms, 4×4×4 k-mesh): 14 s on 16 vCPUs (AMD EPYC)."]}}